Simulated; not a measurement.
{"series": "Adsorption of the methylaluminium chlorides on amorphous SiO₂ with 4.1 Si–CH₃ per nm²", "what_changes": "the number of Cl", "about": "These values are gathered from the members' own records, and the series may have further members that aren't given here. A pair of members is compared in the methods that have both. The methods disagree on it if two put it in opposite orders, each by more than any stated margin, and it's otherwise too close to tell if one is within that margin. Signs are counted likewise. A percentage is null where the mean size is within the margin. Agreement between methods doesn't show that they're right.", "quantities": [{"quantity": "adsorption energy, in eV", "methods_and_checks": ["Plane-wave PAW DFT, with one adsorbate in a periodic slab's cell. A learned potential proposed the poses, r²SCAN+rVV10 relaxed the best, and the other functionals took its lowest structure, which they relaxed again on metals and left as it was elsewhere, so another form may be lower in them. Each value is for the lowest structure found in which the adsorbate stays whole, counted from the clean slab and the free adsorbate, and is negative for binding. A member that reacted in every start, or in effect in its lowest structure, is missing. Reactions weren't searched for and no barrier was calculated, so a member with no remark on a lower product may be only metastable too. Members can also differ in their cell, as each one's coverage shows, and unlike surfaces in their slab's thickness and in how fully they're ended."], "members": [{"member": "AlMe3", "note": "0.7 per nm²; Al bonded to the surface's O at 2.11 Å; counted from the monomer, though its vapour can be largely dimers; the search also met a lower product of a reaction, at -2.01 eV in r²SCAN+rVV10; its class is unchecked against measurements", "r²SCAN+rVV10": -0.81, "rev-vdW-DF2": -0.7, "RPBE-D3": -0.68, "HSE06-D3": -0.85, "ωB97M-V": -0.85}, {"member": "AlMe2Cl", "note": "0.7 per nm²; Al bonded to the surface's O at 2.05 Å; counted from the monomer, though its vapour can be largely dimers; its class is unchecked against measurements", "r²SCAN+rVV10": -0.99, "rev-vdW-DF2": -0.87, "RPBE-D3": -0.84, "HSE06-D3": -1.05, "ωB97M-V": -1.04}, {"member": "AlCl3", "note": "0.7 per nm²; Al bonded to the surface's O at 1.93 Å; counted from the monomer, though its vapour can be largely dimers; its class is unchecked against measurements", "r²SCAN+rVV10": -1.33, "rev-vdW-DF2": -1.18, "RPBE-D3": -1.14, "HSE06-D3": -1.41, "ωB97M-V": -1.38}], "agreement": {"margin": 0.05, "all methods": {"on_each_member's_sign": {"agree": 3, "disagree": 0}, "on_each_pair's_order": {"agree": 3, "disagree": 0}}, "rev-vdW-DF2 against r²SCAN+rVV10": {"on_each_member's_sign": {"agree": 3, "disagree": 0}, "on_each_pair's_order": {"agree": 3, "disagree": 0}, "mean_difference": 0.127, "mean_absolute_difference_as_percent_of_the_mean_size": 12.1, "mean_absolute_difference_in_changes_between_members_as_percent_of_their_mean_size": 7.7}, "RPBE-D3 against r²SCAN+rVV10": {"on_each_member's_sign": {"agree": 3, "disagree": 0}, "on_each_pair's_order": {"agree": 3, "disagree": 0}, "mean_difference": 0.157, "mean_absolute_difference_as_percent_of_the_mean_size": 15.0, "mean_absolute_difference_in_changes_between_members_as_percent_of_their_mean_size": 11.5}, "HSE06-D3 against r²SCAN+rVV10": {"on_each_member's_sign": {"agree": 3, "disagree": 0}, "on_each_pair's_order": {"agree": 3, "disagree": 0}, "mean_difference": -0.06, "mean_absolute_difference_as_percent_of_the_mean_size": 5.8, "mean_absolute_difference_in_changes_between_members_as_percent_of_their_mean_size": 7.7}, "ωB97M-V against r²SCAN+rVV10": {"on_each_member's_sign": {"agree": 3, "disagree": 0}, "on_each_pair's_order": {"agree": 3, "disagree": 0}, "mean_difference": -0.0467, "mean_absolute_difference_as_percent_of_the_mean_size": 4.5, "mean_absolute_difference_in_changes_between_members_as_percent_of_their_mean_size": 1.9}}}]}